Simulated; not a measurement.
{"formula": "EuLuGe4N7", "space_group": "P6_3mc", "property": "magnetic ground state among collinear orders", "method": {"name": "r²SCAN", "program": "dft", "known_error": "On compounds whose moments are Eu's in our tests, it told rightly whether a magnet has a net moment or is an antiferromagnet in 40 of 65, gave a net moment to 25 of the 51 antiferromagnets, and gave moments to all 6 that have no magnetic order. Its competing phases and elements may have used any of our builds. Put on one zero, their energies agreed within 0.13 meV per atom in nine of ten, but about one magnetic run in fifty ended in another state."}, "notes": ["The moments are spins alone, and a site's is that within a sphere whose radius is about 0.4 of its atom's shortest bond.", "The polarisation is averaged over about 0.1 eV.", "r²SCAN can make the volume of a compound of divalent Eu 5% too small.", "r²SCAN can choose the wrong magnetic order in a metal."], "caution": "Some of these results are doubtful; see the notes after them.", "values": {"magnetic_order": "ferromagnetic", "kind_of_order_is_decided_in_this_method": false, "net_moment_μB_per_formula_unit": 6.99, "magnetisation_T": 0.48, "site_moments_μB": {"Eu": 6.88}, "list_of_orders": [{"order": "parallel spins", "energy_meV_per_magnetic_atom": 0}, {"order": "spins opposed in none of the Eu–Eu pairs at 6.20 Å and half at 6.22 Å", "energy_meV_per_magnetic_atom": 0.5}, {"order": "spins opposed in none of the Eu–Eu pairs at 6.20 Å and all at 6.22 Å", "energy_meV_per_magnetic_atom": 0.9}, {"order": "spins opposed in 2/3 of the Eu–Eu pairs at 6.20 Å and 1/3 at 6.22 Å", "energy_meV_per_magnetic_atom": 1.2}]}, "structure": {"cell": {"a": 6.202, "c": 10.165}, "sites": [["Eu", "2b", "1/3", "2/3", 0], ["Lu", "2b", "1/3", "2/3", 0.36], ["Ge", "2a", 0, 0, 0.4315], ["Ge", "6c", 0.1731, 0.8269, 0.6686], ["N", "2a", 0, 0, 0.2401], ["N", "6c", 0.1599, 0.8401, 0.4891], ["N", "6c", 0.4971, 0.5029, 0.7243]], "relaxed_in": "r²SCAN", "starting_structure": "a guess, made by putting other elements into another crystal's structure, and relaxing or resizing it with learned potentials"}, "ground_state": {"method": "r²SCAN", "program": "dft", "energy_above_hull_meV_per_atom": 0}, "notes_on_the_results": {"notes": ["By their coarse meshes of k-points, the list's energies can be several meV off.", "The magnetic order is undecided, since the lowest states are too close to rank with confidence. One of them has opposed spins and no net moment, and the values are for another. The pairs that N bridges at over 140° are Eu–N–Eu at 6.20 Å (175°) and 6.22 Å (173°).", "No state is clearly lower than this one, of those found from eight collinear starts. The list's distances and energies, per Eu, are from rougher runs with fewer k-points, on the structure relaxed from parallel spins. With the full k-points, and relaxed only where that promised a gain, the best other state lies 0.5 meV per Eu higher. The list leaves out further states, from +1.4 up.", "It isn't a half-metal: the minority spin has a gap of 2.18 eV, but the Fermi level lies 0.22 eV above it. r²SCAN puts europium's filled 4f states too high, which often closes a gap, and then makes its magnetic order and spin polarisation unreliable. In that functional the crystal's electrons nearly fill whole bands, so the real one may well be a semiconductor."]}}